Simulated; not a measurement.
{"property": "segregation of a dopant, solute or vacancy to a planar fault", "host": "Ru", "host_structure": "hcp", "fault": "coherent twin boundary on (1 0 -1 2)", "guest": "Al on a site of Ru", "series": ["Guests on sites of Ru at the coherent twin boundary on (1 0 -1 2) in hcp Ru"], "definition": "A segregation energy is that of the cell with the guest at a site, less that with it at the reference, 8.2 Å from the fault's middle. A negative one means that the fault binds the guest. The crystal is mirrored across the boundary.", "method": "r²SCAN, with plane waves and PAW, in a fixed periodic cell of 264 sites, in which the faults lie 17 Å apart and the guest 10.3 Å from its images. The learned potential PET-MAD, which knows no charge, relaxed 15 starts, with the guest or its neighbours pushed off each site. r²SCAN relaxed every atom, from each ideal site, keeping each start's symmetry. The plane waves faded out smoothly about a cutoff of 450 eV, with Gaussian smearing of 0.2 eV, and energies are taken to zero width. It was relaxed on 3×3×1 k-points, and its energy is on 6×6×2. The DFT code's search for lower electronic states ran on each final structure, on the coarser mesh, and included magnetic ones. PBEsol and RPBE repeated the main sites as single points on r²SCAN's structures, at 360 and 360 eV. The structures were scaled by 0.996 for PBEsol and 1.011 for RPBE, which brings the pure host to that functional's own volume. There is no spin–orbit coupling, and no vibration or temperature. Neighbours are listed out to 3.22 Å, or to 1.22 times the nearest one's distance if that is more.", "known_errors": "These segregation energies haven't been checked against measurements. Wider or longer cells, or denser k-meshes, moved the energies of ten substitutional solutes in nonmagnetic elemental metals by 0.005 eV (5%) on average, and at most by 0.02. Larger cells weren't tried in compounds. A search with three times the starts and no symmetry changed one of 13 cases drawn at random, none of them an interstitial, by over 0.01 eV. That was Ni in TiN, by 0.06, which can leave its site in several directions. A metal's expansion is an estimate, corrected by the finer mesh's stress and a guessed stiffness, and can differ by 0.05 Å from its relaxed structure's.", "doubts": ["Some of these results are doubtful; see the notes after them."], "segregation_energy_on_the_tighter_site_in_the_fault's_middle_plane_eV": {"r2SCAN": -0.526, "PBEsol": -0.534, "RPBE": -0.474}, "agreement": "The methods agree on the sign. They span 0.06, or 12% of their mean size.", "sites": [{"height_ang": 0.0, "segregation_energy_eV": {"r2SCAN": -0.526, "PBEsol": -0.534, "RPBE": -0.474}, "r2SCAN": {"without_the_guest": {"neighbours_ang": "4 Ru at 2.530, 1 Ru at 2.589, 4 Ru at 2.641, 2 Ru at 2.704", "bader_charge_e": -0.01}, "neighbours_ang": "4 Ru at 2.536, 4 Ru at 2.601, 1 Ru at 2.672, 2 Ru at 2.773", "move_off_the_site_ang": 0.07, "bader_charge_e": 2.12, "segregation_on_the_coarser_mesh_eV": -0.533}}, {"height_ang": 0.0, "segregation_energy_eV": {"r2SCAN": -0.017, "PBEsol": -0.066, "RPBE": -0.032}, "r2SCAN": {"without_the_guest": {"neighbours_ang": "1 Ru at 2.589, 4 Ru at 2.669, 2 Ru at 2.704, 4 Ru at 2.928, 2 Ru at 2.934", "bader_charge_e": 0.01}, "neighbours_ang": "1 Ru at 2.597, 2 Ru at 2.684, 4 Ru at 2.712, 4 Ru at 2.962, 2 Ru at 2.968", "move_off_the_site_ang": 0.04, "bader_charge_e": 1.88, "segregation_on_the_coarser_mesh_eV": -0.019}}, {"height_ang": -1.31, "segregation_energy_eV": {"r2SCAN": -0.213}, "r2SCAN": {"without_the_guest": {"neighbours_ang": "1 Ru at 2.619, 2 Ru at 2.641, 2 Ru at 2.647, 2 Ru at 2.669, 2 Ru at 2.704, 2 Ru at 2.715, 1 Ru at 2.802", "bader_charge_e": -0.01}, "neighbours_ang": "2 Ru at 2.615, 2 Ru at 2.663, 1 Ru at 2.673, 2 Ru at 2.710, 2 Ru at 2.738, 2 Ru at 2.750, 1 Ru at 2.896", "move_off_the_site_ang": 0.06, "bader_charge_e": 2.01, "segregation_on_the_coarser_mesh_eV": -0.228}}, {"height_ang": -7.66, "segregation_energy_eV": {"r2SCAN": 0.034}, "r2SCAN": {"without_the_guest": {"neighbours_ang": "3 Ru at 2.635, 2 Ru at 2.644, 1 Ru at 2.652, 4 Ru at 2.704, 2 Ru at 2.709", "bader_charge_e": 0.0}, "neighbours_ang": "3 Ru at 2.659, 3 Ru at 2.672, 6 Ru at 2.723", "move_off_the_site_ang": 0.0, "bader_charge_e": 2.04, "segregation_on_the_coarser_mesh_eV": 0.027}}, {"height_ang": -8.18, "role": "the reference", "stands_at_eV": 0.0, "r2SCAN": {"without_the_guest": {"neighbours_ang": "4 Ru at 2.637, 2 Ru at 2.654, 2 Ru at 2.697, 2 Ru at 2.704, 2 Ru at 2.709", "bader_charge_e": 0.0}, "neighbours_ang": "2 Ru at 2.661, 2 Ru at 2.666, 2 Ru at 2.677, 2 Ru at 2.716, 4 Ru at 2.724", "move_off_the_site_ang": 0.0, "bader_charge_e": 2.04}}], "relaxation_volume_at_the_reference_from_the_cell's_pressure_r2SCAN_ang3": 0.6, "clean_fault_r2SCAN": {"energy_mJ_per_m2": 981, "expansion_along_the_normal_ang": 0.09, "volume_for_each_site_ang3": 13.57}, "perfect_crystal_r2SCAN": {"space_group": "P6_3/mmc (194)", "unstrained_cell_to_which_the_indices_refer": {"a_ang": 2.704, "b_ang": 2.704, "c_ang": 4.263, "alpha": 90.0, "beta": 90.0, "gamma": 120.0}, "bulk_modulus_at_fixed_shape_and_sites_GPa": 338}, "structures_r2SCAN": {"about": "The atoms are those nearest the guest, in Å from it, with z along the fault's normal.", "cell_ang": [[8.113, -6.333, 0.0], [8.113, 6.333, 0.0], [0.0, 0.0, 34.85]], "at_a_height_of_0.0_ang": ["Al 0.000 0.000 0.000", "Ru -1.346 -0.947 -1.930", "Ru -1.346 -0.947 1.930", "Ru 1.346 -0.947 -1.930", "Ru 1.346 -0.947 1.930", "Ru -1.355 1.783 -1.322", "Ru -1.355 1.783 1.322", "Ru 1.355 1.783 -1.322", "Ru 1.355 1.783 1.322", "Ru 0.000 -2.672 0.000", "Ru 2.772 -0.066 0.000", "Ru -2.772 -0.066 0.000", "Ru 0.000 0.797 -3.423", "Ru 0.000 0.797 3.423", "Ru 0.000 3.671 0.000", "Ru 2.686 -2.653 0.000", "Ru -2.686 -2.653 0.000", "Ru 0.000 -2.935 -2.889", "Ru 0.000 -2.935 2.889", "Ru -2.700 0.804 -3.442", "Ru -2.700 0.804 3.442", "Ru 2.700 0.804 -3.442", "Ru 2.700 0.804 3.442", "Ru 0.000 3.384 -2.914", "Ru 0.000 3.384 2.914", "Ru -2.708 3.674 0.000", "Ru 2.708 3.674 0.000", "Ru 4.063 -0.960 -1.961", "Ru 4.063 -0.960 1.961", "Ru -4.063 -0.960 -1.961"], "at_the_reference": ["Al 0.000 0.000 0.000", "Ru 0.000 -0.297 -2.645", "Ru 0.000 2.606 0.540", "Ru -1.354 0.876 2.123", "Ru 1.354 0.876 2.123", "Ru 1.354 -2.037 -1.088", "Ru -1.354 -2.037 -1.088", "Ru 1.352 -1.755 1.571", "Ru -1.352 -1.755 1.571", "Ru 2.724 0.007 -0.005", "Ru -1.369 1.736 -1.592", "Ru 1.369 1.736 -1.592", "Ru -2.724 0.007 -0.005", "Ru 0.000 -0.868 3.645", "Ru -2.702 2.584 0.520", "Ru 2.702 2.584 0.520", "Ru 2.703 -0.281 -2.621", "Ru -2.703 -0.281 -2.621", "Ru 0.000 -3.746 0.520", "Ru 0.000 2.860 3.145", "Ru 0.000 -2.863 -3.153", "Ru 2.704 -0.866 3.651", "Ru -2.704 -0.866 3.651", "Ru -1.351 4.317 -1.063", "Ru 1.351 4.317 -1.063", "Ru 2.705 -3.748 0.519", "Ru -4.058 0.857 2.103", "Ru 4.058 0.857 2.103", "Ru -2.705 -3.748 0.519", "Ru 4.056 -2.021 -1.068"]}, "notes_on_the_results": {"doubts": ["The two farthest sites differ by 0.034 eV, or 6% of the largest energy near the fault, so the reference is that uncertain."]}, "run_times": ["r²SCAN relaxation of the perfect crystal, in the DFT code (2 atoms): 19 s on 8 vCPUs (AMD EPYC).", "a search of a boundary's structures on the learned potential PET-MAD (44 atoms): 78 s on 16 vCPUs (AMD EPYC).", "r²SCAN relaxation of a fault, with single points of it and of the perfect crystal, in the DFT code (44 atoms): 1,285 s on 16 vCPUs (AMD EPYC).", "a search of a guest's sites and forms on the learned potential PET-MAD (264 atoms): 64 s on 16 vCPUs (Intel Xeon).", "r²SCAN runs of the wide cell without a guest, in the DFT code, 2 runs (264 atoms): 368 to 813 s each on 16 vCPUs (AMD EPYC).", "r²SCAN relaxation and single point of a guest at one site, in the DFT code, 5 runs (264 atoms): 168 to 189 s each on one H200.", "PBEsol search for the perfect crystal's volume, in the DFT code (2 atoms): 7 s on 8 vCPUs (AMD EPYC).", "PBEsol single points on r²SCAN's structures, in the DFT code, 3 runs (264 atoms): 1,652 to 2,120 s each on 32 vCPUs (AMD EPYC, Intel Xeon).", "RPBE search for the perfect crystal's volume, in the DFT code (2 atoms): 9 s on 8 vCPUs (AMD EPYC).", "RPBE single points on r²SCAN's structures, in the DFT code, 3 runs (264 atoms): 1,668 to 1,860 s each on 32 vCPUs (AMD EPYC, Intel Xeon)."]}